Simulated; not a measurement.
{"formula": "Y5AlSi5", "space_group": "Cmcm", "property": "Bader charges", "method": {"name": "r²SCAN, with Bader's analysis of the density", "program": "our DFT code", "known_error": "In our tests on over 100 crystals, our DFT code's and VASP's mean charges of an element differed by 0.01 e in the median, and by about 0.3 e at most, in perchlorates, where our DFT code's match a calculation with all the electrons."}, "notes": ["Sites are numbered by element in the order of the structure's list, and are given only where an element's atoms differ by 0.05 e or more.", "A Bader charge is not an oxidation state: in a salt it's usually smaller, and in an alloy it also counts how the atoms share the space.", "Our own script averages the atoms' charges, and gives any maximum of the density on a bond between two like atoms of a non-metal or metalloid to those atoms.", "Electrons between the atoms, as in an electride, count as an atom's unless the density has a maximum there."], "structure": {"cell": {"a": 4.181, "b": 10.517, "c": 21.137}, "sites": [["Y", "4c", 0, 0.2915, 0.25], ["Y", "8f", 0, 0.0075, 0.157], ["Y", "8f", 0, 0.2951, 0.0645], ["Al", "4a", 0, 0, 0], ["Si", "4c", 0, 0.5742, 0.25], ["Si", "8f", 0, 0.2761, 0.6584], ["Si", "8f", 0, 0.4131, 0.5653]], "relaxed_in": "r²SCAN", "starting_structure": "a guess, made by putting other elements into another crystal's structure, and relaxing or resizing it with learned potentials"}, "values": {"mean_charges_e": {"Y": 1.52, "Al": 0.58, "Si": -1.63}, "charges_of_unlike_sites_e": {"Si1": -1.51, "Si2": -1.45, "Si3": -1.87}, "mean_basin_volumes_Å3": {"Y": 16.6, "Al": 16.7, "Si": 26.6}}, "ground_state": {"method": "r²SCAN", "program": "our DFT code", "energy_above_hull_meV_per_atom": 5, "magnetic_order": "none"}, "run_times": {"this_property": ["Our DFT code, r²SCAN single point with Bader charges (22 atoms, 192 k-points): 19 s on 16 vCPUs (AMD EPYC)."]}}